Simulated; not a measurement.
{"series": "Adsorption of WF6 on hexagonal La₂O₃(0001)", "what_changes": "how the surface is ended", "about": "These values are gathered from the members' own records, and the series may have further members that aren't given here. A pair of members is compared in the methods that have both. The methods disagree on it if two put it in opposite orders, each by more than any stated margin, and it's otherwise too close to tell if one is within that margin. Signs are counted likewise. A percentage is null where the mean size is within the margin. Agreement between methods doesn't show that they're right.", "quantities": [{"quantity": "adsorption energy, in eV", "methods_and_checks": ["Plane-wave PAW DFT, with one adsorbate in a periodic slab's cell. A learned potential proposed the poses, r²SCAN+rVV10 relaxed the best, and the other functionals took its lowest structure, which they relaxed again on metals and left as it was elsewhere, so another form may be lower in them. Each value is for the lowest structure found in which the adsorbate stays whole, counted from the clean slab and the free adsorbate, and is negative for binding. A member that reacted in every start, or in effect in its lowest structure, is missing. Reactions weren't searched for and no barrier was calculated, so a member with no remark on a lower product may be only metastable too. Members can also differ in their cell, as each one's coverage shows, and unlike surfaces in their slab's thickness and in how fully they're ended."], "members": [{"member": "bare hexagonal La₂O₃(0001)", "note": "0.8 per nm²; W bonded to the surface's O at 1.77 Å, with 1 La–O bond of the slab opened; its class is unchecked against measurements", "r²SCAN+rVV10": -2.81, "rev-vdW-DF2": -2.25, "RPBE-D3": -1.76, "HSE06-D3": -2.89, "ωB97M-V": -2.86}, {"member": "fluorinated hexagonal La₂O₃(0001), with 15.0 F per nm²", "note": "0.8 per nm²; W bonded to the surface's F at 2.08 Å; counted from a metastable form of the clean slab; its class is unchecked against measurements", "r²SCAN+rVV10": -0.76, "rev-vdW-DF2": -0.28, "RPBE-D3": 0.19, "HSE06-D3": -0.64, "ωB97M-V": -0.73}, {"member": "hydroxylated hexagonal La₂O₃(0001), with 10.0 OH per nm²", "note": "0.8 per nm²; W bonded to the surface's O at 1.73 Å, hydrogen-bonded, with 1 W–F bond much stretched, with 2 La–O and 1 O–H bonds of the slab opened; counted from a metastable form of the clean slab; its class is unchecked against measurements; its own record has a doubt", "r²SCAN+rVV10": -3.71, "rev-vdW-DF2": -3.17, "RPBE-D3": -2.76, "HSE06-D3": -3.71, "ωB97M-V": -3.73}], "agreement": {"margin": 0.05, "all methods": {"on_each_member's_sign": {"agree": 2, "disagree": 1}, "on_each_pair's_order": {"agree": 3, "disagree": 0}}, "rev-vdW-DF2 against r²SCAN+rVV10": {"on_each_member's_sign": {"agree": 3, "disagree": 0}, "on_each_pair's_order": {"agree": 3, "disagree": 0}, "mean_difference": 0.527, "mean_absolute_difference_as_percent_of_the_mean_size": 21.7, "mean_absolute_difference_in_changes_between_members_as_percent_of_their_mean_size": 2.7}, "RPBE-D3 against r²SCAN+rVV10": {"on_each_member's_sign": {"agree": 2, "disagree": 1}, "on_each_pair's_order": {"agree": 3, "disagree": 0}, "mean_difference": 0.983, "mean_absolute_difference_as_percent_of_the_mean_size": 40.5, "mean_absolute_difference_in_changes_between_members_as_percent_of_their_mean_size": 3.4}, "HSE06-D3 against r²SCAN+rVV10": {"on_each_member's_sign": {"agree": 3, "disagree": 0}, "on_each_pair's_order": {"agree": 3, "disagree": 0}, "mean_difference": 0.0133, "mean_absolute_difference_as_percent_of_the_mean_size": 2.7, "mean_absolute_difference_in_changes_between_members_as_percent_of_their_mean_size": 6.8}, "ωB97M-V against r²SCAN+rVV10": {"on_each_member's_sign": {"agree": 3, "disagree": 0}, "on_each_pair's_order": {"agree": 3, "disagree": 0}, "mean_difference": -0.0133, "mean_absolute_difference_as_percent_of_the_mean_size": 1.4, "mean_absolute_difference_in_changes_between_members_as_percent_of_their_mean_size": 2.7}}}]}